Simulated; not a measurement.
{"formula": "NaEu3(SO4)4", "space_group": "Pm", "property": "Bader charges", "method": {"name": "r²SCAN, with Bader's analysis of the density", "program": "our DFT code", "known_error": "In our tests on over 100 crystals, our DFT code's and VASP's mean charges of an element differed by 0.01 e in the median, and by about 0.3 e at most, in perchlorates, where our DFT code's match a calculation with all the electrons."}, "notes": ["A Bader charge is not an oxidation state: in a salt it's usually smaller, and in an alloy it also counts how the atoms share the space.", "Our own script averages the atoms' charges, and gives any maximum of the density on a bond between two like atoms of a non-metal or metalloid to those atoms.", "Electrons between the atoms, as in an electride, count as an atom's unless the density has a maximum there.", "The remaining notes are on the crystal's structure and ground state.", "r²SCAN puts Eu's filled 4f levels too high, which narrows the gap of a compound of divalent Eu or closes it, and its volume can be 5% too small.", "Without a U, r²SCAN can turn an insulating oxide or halide with moments into a metal.", "r²SCAN can choose the wrong magnetic order in a metal."], "caution": "The crystal's structure or ground state is in some doubt; see the notes after the results.", "values": {"mean_charges_e": {"Na": 0.93, "Eu": 1.94, "S": 4.08, "O": -1.44}, "mean_basin_volumes_Å3": {"Na": 9.3, "Eu": 16.9, "S": 3.3, "O": 13.9}}, "structure": {"cell": {"a": 6.789, "b": 5.329, "c": 8.162, "beta": 89.87}, "sites": [["Na", "1a", -0.0079, 0, -0.0147], ["Eu", "1a", 0.1584, 0, 0.4793], ["Eu", "1b", 0.4758, 0.5, 0.1075], ["Eu", "1b", 0.6687, 0.5, 0.6156], ["S", "1a", 0.5021, 0, 0.858], ["S", "1a", 0.6409, 0, 0.3542], ["S", "1b", 0.0029, 0.5, 0.2352], ["S", "1b", 0.1382, 0.5, 0.7313], ["O", "1a", 0.3671, 0, 0.9992], ["O", "1a", 0.4012, 0, 0.6989], ["O", "1a", 0.7395, 0, 0.1969], ["O", "1a", 0.779, 0, 0.495], ["O", "1b", 0.2349, 0.5, 0.8907], ["O", "1b", 0.2857, 0.5, 0.596], ["O", "1b", 0.8535, 0.5, 0.1066], ["O", "1b", 0.9116, 0.5, 0.3996], ["O", "2c", 0.0111, 0.2746, 0.7137], ["O", "2c", 0.1327, 0.2755, 0.2216], ["O", "2c", 0.5114, 0.2264, 0.3711], ["O", "2c", 0.6271, 0.2293, 0.8673]], "relaxed_in": "r²SCAN", "starting_structure": "a guess, made by putting other elements into another crystal's structure, and relaxing or resizing it with learned potentials"}, "ground_state": {"method": "r²SCAN", "program": "our DFT code", "energy_above_hull_meV_per_atom": 0, "magnetic_order": "antiferromagnetic", "kind_of_order_is_decided_in_this_method": false}, "notes_on_the_results": {"notes": ["The remaining notes are on the crystal's structure and ground state.", "The magnetic order is undecided, since the lowest states are too close to rank with confidence.", "The ground state's Fermi level lies less than 0.1 eV below a gap of about 3.8 eV, with 2 holes between them for every 48 atoms. A functional without exact exchange, or a high symmetry, can spread out a carrier that the real crystal traps."]}, "run_times": {"this_property": ["Our DFT code, r²SCAN single point with Bader charges (48 atoms, 150 k-points, spin-polarised): 16 min on 32 vCPUs (Intel Xeon)."]}}